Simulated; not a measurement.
{"material": "Fd-3m Si(110) on P2₁2₁2₁ Tl₂S₅(001)", "family": "junctions of semiconductors and insulators", "design": {"substrate": "Tl2S5", "film": "Si", "fit": 1}, "method": "Our DFT code. r²SCAN+rVV10 with PAW at 480 eV and a dipole correction, on two stoichiometric slabs that meet at one interface, in vacuum. A metal's slab is about 12 Å thick, and another's about 18 to 22 Å, or less in the densest crystals. The learned potential PET-MAD, with D3, thins the strained film, relaxes each slab's far face, and searches the placings of a few stored endings. It moves a magnetic metal, and some other magnets, only as a whole, and those thin as a usual metal does. For up to three pairs of endings, DFT then relaxes up to 6 Å on each side of the interface, with the rest of the film rigid, and the same atoms of each slab alone. The values are those of the pair with the highest work of separation less the cost of its two cuts, which is the potential's less what the bare slabs gain in DFT. Band edges are the unstrained bulk crystals' in HSE06, plus spin–orbit shifts from r²SCAN in VASP where an element is as heavy as Cu (in a magnet, only with Se, Br, Te or I). They are lined up by the atoms' potentials in each slab's middle, and followed to the interface along any field there. Where a metal's carriers enter r²SCAN's own bands, they are read just behind the relaxed atoms. The crystals were relaxed once beforehand in VASP's r²SCAN+rVV10, and PET-MAD ranked their faces.", "check_against_measurements": {"summary": "The valence offsets were compared with published measurements on 103 pairs, whatever face was measured, and the conduction offsets on 40, many of them derived from measured gaps. They were 0.91 and 0.93 eV off (root mean square). Half of the valence offsets were within 0.38 eV, but 19 missed by over 1 eV, and the worst by 3.9 eV. Sorted afterwards, those with a face that is said to be made neutral by a partly filled plane, or with a warning of a field, did no better than predicting no change, and those with a gap of over 6 eV were about 1.2 eV off. The work and the dipole are unchecked. About a fifth of the library was added after this comparison: most of its magnets, ordered alloys and semimetals, every crystal of over 24 atoms, and those with Pr, Nd or a noble gas.", "properties": {"valence offset": {"bar": "missed, with a mean error in a change of 0.92 eV, against a bar of 0.35 and 1.76 for predicting no change", "least_change_taken_as_resolved": "0.95 eV"}, "conduction offset": {"bar": "missed, with a mean error in a change of 0.70 eV, against a bar of 0.35 and 1.42 for predicting no change", "least_change_taken_as_resolved": "0.95 eV"}}}, "known_limit": "Our DFT code often warns that a k-mesh, which is shifted off Γ, lacks the crystal's symmetry. For 107 bulk crystals with that warning, the HSE06 gaps were within 0.1 eV of VASP's. Its effect on the slabs is untested.", "no_result": "The band edges of bulk Tl₂S₅ couldn't be calculated, so no DFT was run on the interface. The electrons did not reach self-consistency.", "run_times": ["r²SCAN+rVV10 potentials and edges of a bulk crystal in our DFT code, 2 runs (2 to 28 atoms): 5 to 10 s each on 16 vCPUs (AMD EPYC, Intel Xeon).", "HSE06 band edges of a bulk crystal in our DFT code (28 atoms): 12 s on 60 vCPUs (AMD EPYC).", "a step, with no result: 1,318 s on 16 vCPUs (AMD EPYC).", "HSE06 band edges of a bulk crystal in our DFT code (2 atoms): 6 s on 16 vCPUs (Intel Xeon).", "structure search with the learned potential PET-MAD and D3 (282 atoms): 609 s on 16 vCPUs (Intel Xeon)."]}